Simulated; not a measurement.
{"formula": "Sc2PdSe", "space_group": "Cmcm", "property": "orbital make-up of the electronic states", "method": {"name": "r²SCAN, with Löwdin's projections of the states", "program": "our DFT code", "known_error": "In our tests on 61 crystals, our DFT code and VASP agreed within 0.05 eV on a centre and 1 point on a share nine times in ten, but another choice of orbitals often changes a share by 10 to 60% of itself, and typically moves a centre by 0.1 eV, or by 0.3 for an early metal's d and 0.7 for a metal's p."}, "notes": ["Our DFT code projects the states on free atoms' orbitals, made orthogonal by Löwdin's method, and our own script averages over energy, so counts and shares are approximate.", "A shell's centre is the mean energy of the middle 80% of its filled states, over all its element's atoms, and its marks are the means around their 10% and 90% points. Its count includes its share of the bonds, so a formally empty shell has one too.", "Energies are from the Fermi level, and states are counted down to −12 eV, or −17 for Sc 3d and Se 4p. A shell may have gaps between its marks, so its centre is a mean and needn't be a level. Weight in a distant band can pull a mark far out, and the centre too.", "Densities of states are of both spins, and are converged to about 5%, except beside narrow peaks and in dips. Those at the Fermi level are averaged over about 0.1 eV, so beside a steep edge they take in its tail.", "The rest of the states lies in shells that aren't named, such as most elements' outer s, or in no orbital, as between the atoms. Most metals' empty p shells aren't projected on, so their neighbours' counts and shares take in part of that weight.", "The d shell of Sc is wide enough to take in part of the neighbours' states, so its weight in the filled states and at the Fermi level can be too high.", "These states are calculated without spin–orbit coupling, which would split Se 4p."], "values": {"filled_shells": {"Sc 3d": {"electrons_per_atom": 1.8, "centre_eV": -2.52, "lower_mark_eV": -6.2, "upper_mark_eV": -0.2}, "Pd 4d": {"electrons_per_atom": 9.3, "centre_eV": -3.53, "lower_mark_eV": -4.4, "upper_mark_eV": -2.5}, "Se 4p": {"electrons_per_atom": 4.8, "centre_eV": -4.87, "lower_mark_eV": -6.3, "upper_mark_eV": -3.4}}, "states_at_the_fermi_level_per_eV_per_atom": 0.68, "mean_states_per_eV_per_atom_in_ranges_from_the_fermi_level": {"−1.5 to 0 eV": 0.37, "−0.3 to 0 eV": 0.77, "0 to 0.3 eV": 0.63, "0 to 1.5 eV": 0.93}, "shares_at_the_fermi_level_percent": {"Sc 3d": 70, "Pd 4d": 5, "Se 4p": 3, "the rest": 22}, "states_at_the_fermi_level_per_eV_per_atom_of_its_element": {"Sc 3d": 0.94, "Pd 4d": 0.14, "Se 4p": 0.071}}, "structure": {"cell": {"a": 3.675, "b": 21.646, "c": 3.959}, "sites": [["Sc", "4c", 0, 0.0653, 0.25], ["Sc", "4c", 0, 0.3226, 0.25], ["Pd", "4c", 0, 0.4531, 0.25], ["Se", "4c", 0, 0.193, 0.25]], "relaxed_in": "r²SCAN", "starting_structure": "a guess, made by putting other elements into a known structure and scaling its cell"}, "ground_state": {"method": "r²SCAN", "program": "our DFT code", "energy_above_hull_meV_per_atom": 46, "magnetic_order": "none"}, "notes_on_the_results": {"notes": ["Within 1.5 eV of the Fermi level the density of states, per eV and atom and averaged over about 0.1 eV, is highest (1.57) at the upper end of that range. Within 1.5 eV of the Fermi level it is lowest (0.087) at −1.25 eV."]}, "run_times": {"this_property": ["Our DFT code, r²SCAN single point with density of states (8 atoms, 900 k-points, 5,508-point k-mesh for the density of states): 52 s on 16 vCPUs (Intel Xeon)."]}}